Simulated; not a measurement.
{"material": "amorphous Al₅₃Si₄₇ oxynitride with 23% N", "family": "silicate, aluminate and oxynitride glasses", "design": {"Al": 53, "Mg": 0, "Sr": 0, "La": 0, "Y": 0, "Sc": 0, "Ta": 0, "Ti": 0, "nitrogen": 23}, "nominal_atomic_percent": {"Al": 20.73, "Si": 18.39, "O": 46.88, "N": 14.0}, "method": "One small cell of this glass, which a learned potential quenched from the melt. r²SCAN in the DFT code relaxed the atoms without spin, in a cell whose volume the potential had set, and HSE06 was run on the result. A gap lies between a cell's highest filled and lowest empty levels at Γ, so tail and defect states count. The formation energy is from the elements' crystals and O₂ and N₂ molecules, with no correction. The quench is many orders of magnitude faster than any real melt's, and the glass has no hydrogen or pores, so a deposited film may be denser or lighter. This composition may crystallise, unmix or lose nitrogen when it is really melted.", "check_against_measurements": "None of these values has been checked against measurements.", "atoms_in_the_cell": {"Al": 16, "N": 12, "O": 36, "Si": 15}, "shows_crystalline_order": false, "formation_energy_ev_per_atom": -2.478, "r2scan_gap_ev": 3.401, "hse06_gap_ev": 4.335, "relaxation": {"converged": true, "steps": 10, "energy_change_ev": -0.144, "largest_force_left_ev_per_angstrom": 0.037}, "structure_from_the_learned_potential": {"cubic_cell_side_angstrom": 9.898, "positions_angstrom": {"Al": [[3.459, 2.95, 3.185], [0.115, 6.635, 1.303], [4.028, 1.159, 8.128], [8.254, 3.513, 0.766], [4.876, 3.66, 0.175], [6.888, 5.81, 0.953], [1.576, 8.539, 8.668], [2.014, 7.654, 3.918], [8.914, 1.949, 6.229], [3.34, 8.862, 6.566], [6.693, 9.517, 3.486], [9.867, 1.271, 8.962], [0.024, 4.028, 8.195], [4.966, 6.713, 8.662], [2.775, 6.324, 0.889], [8.603, 8.544, 9.175]], "N": [[0.973, 0.237, 2.806], [7.317, 1.159, 7.078], [3.417, 0.142, 1.301], [6.982, 5.989, 6.359], [5.356, 1.546, 9.494], [2.393, 9.124, 5.003], [3.392, 7.275, 2.551], [3.259, 4.591, 0.376], [5.671, 9.327, 1.966], [5.084, 2.396, 2.249], [2.159, 2.628, 1.915], [6.491, 1.257, 4.352]], "O": [[4.742, 0.406, 6.62], [2.264, 7.457, 7.348], [4.89, 7.632, 7.107], [0.027, 9.456, 8.415], [8.838, 7.173, 8.146], [5.032, 6.723, 4.626], [4.953, 4.916, 8.472], [1.142, 0.88, 0.207], [2.69, 1.877, 4.371], [8.325, 9.099, 3.334], [0.078, 2.368, 7.62], [2.866, 9.704, 8.125], [6.669, 6.588, 9.188], [1.458, 7.328, 0.108], [0.215, 1.108, 5.27], [9.156, 8.351, 0.989], [6.542, 4.135, 0.537], [5.777, 6.265, 2.163], [0.522, 7.536, 2.877], [4.16, 7.499, 0.15], [0.94, 5.16, 7.356], [0.355, 3.623, 0.054], [1.678, 6.363, 5.014], [8.597, 5.531, 1.183], [7.133, 9.423, 9.177], [5.579, 3.618, 6.339], [3.377, 5.161, 6.49], [8.231, 1.907, 9.557], [3.535, 2.775, 7.771], [3.849, 4.654, 3.41], [8.294, 3.549, 5.84], [8.276, 4.586, 8.407], [1.317, 5.374, 1.692], [6.525, 4.085, 4.042], [7.883, 2.66, 2.288], [6.408, 8.8, 5.313]], "Si": [[4.553, 6.071, 3.21], [6.971, 1.078, 8.789], [7.751, 6.03, 7.954], [6.231, 0.598, 5.903], [1.983, 6.014, 6.528], [1.786, 3.945, 0.972], [5.917, 7.259, 5.837], [6.898, 4.303, 5.633], [4.197, 8.511, 1.573], [6.561, 2.62, 3.243], [1.925, 0.991, 1.587], [1.579, 0.667, 4.481], [4.981, 0.941, 1.308], [4.289, 4.072, 7.214], [9.653, 8.965, 2.508]]}}, "structure_relaxed_by_dft": {"cubic_cell_side_angstrom": 9.898, "positions_angstrom": {"Al": [[3.4, 2.948, 3.238], [0.116, 6.619, 1.302], [4.028, 1.194, 8.125], [8.272, 3.511, 0.749], [4.884, 3.502, 0.486], [6.872, 5.777, 0.913], [1.592, 8.522, 8.641], [1.98, 7.641, 3.931], [8.919, 1.954, 6.212], [3.342, 8.896, 6.542], [6.715, 9.516, 3.502], [9.883, 1.275, 8.95], [0.044, 4.028, 8.183], [4.988, 6.831, 8.643], [2.795, 6.293, 0.873], [8.618, 8.542, 9.163]], "N": [[0.962, 0.216, 2.809], [7.315, 1.176, 7.082], [3.396, 0.137, 1.331], [6.988, 6.002, 6.354], [5.351, 1.505, 9.538], [2.383, 9.111, 4.988], [3.374, 7.242, 2.558], [3.325, 4.537, 0.456], [5.651, 9.327, 2.018], [5.068, 2.418, 2.23], [2.151, 2.611, 1.926], [6.504, 1.275, 4.335]], "O": [[4.733, 0.461, 6.597], [2.321, 7.444, 7.324], [4.921, 7.72, 7.061], [0.038, 9.451, 8.403], [8.855, 7.178, 8.124], [5.078, 6.728, 4.592], [4.837, 5.138, 8.365], [1.142, 0.888, 0.202], [2.685, 1.849, 4.398], [8.338, 9.091, 3.347], [0.086, 2.371, 7.604], [2.882, 9.714, 8.119], [6.692, 6.613, 9.188], [1.482, 7.329, 0.099], [0.198, 1.09, 5.264], [9.152, 8.328, 0.981], [6.538, 4.106, 0.48], [5.753, 6.183, 2.136], [0.506, 7.518, 2.866], [4.169, 7.534, 0.161], [0.972, 5.196, 7.416], [0.373, 3.603, 0.044], [1.609, 6.351, 5.009], [8.583, 5.512, 1.157], [7.14, 9.415, 9.18], [5.598, 3.637, 6.398], [3.328, 5.073, 6.341], [8.23, 1.885, 9.564], [3.562, 2.823, 7.82], [3.831, 4.643, 3.452], [8.289, 3.552, 5.833], [8.292, 4.594, 8.397], [1.329, 5.364, 1.646], [6.506, 4.088, 4.061], [7.87, 2.681, 2.279], [6.42, 8.821, 5.288]], "Si": [[4.543, 6.047, 3.205], [6.965, 1.07, 8.795], [7.76, 6.04, 7.944], [6.226, 0.641, 5.896], [1.995, 5.994, 6.501], [1.808, 3.924, 0.969], [5.94, 7.279, 5.816], [6.891, 4.307, 5.648], [4.179, 8.498, 1.611], [6.57, 2.641, 3.247], [1.894, 0.979, 1.596], [1.562, 0.652, 4.482], [4.961, 0.9, 1.342], [4.282, 4.139, 7.231], [9.651, 8.947, 2.499]]}}, "run_times": ["a learned potential's quench at 7 K/ps in LAMMPS, 4 melts to a run, 4 runs (399 to 401 atoms): 3,459 to 3,627 s each on 4 vCPUs (Intel Xeon).", "a learned potential's quench of 6 small cells in LAMMPS (79 atoms): 281 s on 4 vCPUs (AMD EPYC).", "r²SCAN relaxation, 6 runs (79 to 82 atoms): 13 to 63 s each on 16 vCPUs (AMD EPYC).", "r²SCAN single point, 6 runs (79 to 82 atoms): 5 to 13 s each on 16 vCPUs (AMD EPYC, Intel Xeon).", "HSE06 single point, 6 runs (79 to 82 atoms): 11 to 34 s each on 16 vCPUs (AMD EPYC, Intel Xeon)."]}